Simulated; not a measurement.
{"property": "binding of a point defect to a dislocation", "host": "W", "host_structure": "bcc", "dislocation": "1/2⟨111⟩ edge dislocation", "burgers_vector": "1/2⟨111⟩, 2.73 Å long", "line": "⟨112⟩", "glide_plane": "{110}", "defect": "Mg in place of W", "series": ["Substitutes for W, and its vacancy, at the 1/2⟨111⟩ edge dislocation in W, by defect", "Mg in place of W at the dislocations of W, by dislocation", "Substitutional Mg at the 1/2⟨111⟩ edge dislocation in bcc elements, by host"], "definition": "The defect's energy in the perfect crystal less that at its best place found at the core, each over the same cell without it, so that a positive value means attraction. The defect is defined by the atoms added and removed, and may take any shape.", "cell": "A periodic cell of 609 atoms, 7.7 Å long along the line, has two straight dislocations of opposite sign. Each lies 24 Å from the nearest other, and the cell was strained to cancel its mean normal stresses across the line, which leaves shear stresses of up to 0.2 GPa. One dislocation takes the defect.", "method": "Plane-wave PAW DFT in our DFT code, at 0 K, with no vibrations or spin–orbit coupling. Every run has a cutoff of 330 eV (the middle of its fade, and below the program's default for many elements), with our DFT code's larger frozen core for W, and Gaussian smearing of 0.25 eV. PBEsol relaxed the structures, at its own lattice. The values in r²SCAN and RPBE are single points on those, scaled to each one's own volume. Each supercell's energy follows our DFT code's search for lower electronic states, magnetic ones included. The reference is a perfect supercell of 216 atoms with the same length along the line. Forces are under 0.02 eV/Å, with the atoms over 11 Å across the line from the defect held, on a 1×1×2 k-mesh that is shifted by a quarter step. Half-shifted meshes of 2×2×8 and 3×3×8 in the two cells, run from the same moments with no new search, change PBEsol's binding by +0.15 eV, which is added to each method's value. They also decide between places within 0.08 eV.", "search": "At the core the learned potential PET-MAD made 48 relaxations, from unlike sites and from random leaps. DFT relaxed 5 structures: the lowest of those and some sites picked for their strain or bonding. The perfect crystal was searched likewise, with 1 in DFT.", "known_errors": "This kind of calculation narrowly missed its check against measurements. r²SCAN gave 9 of 13 bindings within a factor of 1.5 (median error 18%), while H in Al, N in Fe, O in Ta and Ag in Al were 36 to 70% too weak. Differences between like cases had 13 of 16 signs right, but a median error of 53%, where 50% was allowed. That covers only the hosts Al, Fe, Ni, Cu, Ag, Ta and W. In a test with embedded-atom potentials, this cell bound a vacancy 6% more strongly in W and 2% more strongly in Fe than a cell over twice as wide. In 5 DFT repeats, a line at least half as long again changed the binding by 0.015 eV (3%) on average. In 11 random cases, a search twice as wide and from another seed changed none by over 0.03 eV (3%). On nine bindings in Al, Cu, Mo and W, eight of them in smaller cells, r²SCAN in VASP differed by 0.012 eV (2%) on average, and by at most 0.035 eV (9%). On 27 in Al, Nb and Ta it differed by 0.029 eV (4%) on average, and most for Fe, whose moments differed too: by 0.12 eV (14%) in Ta, and by 0.23 eV in Nb, where our DFT code found no binding. In 58 tests of r²SCAN, PBEsol and RPBE on small cells, these settings gave forces within 0.5% of those at 600 eV with the default cores.", "binding_energy_eV": {"PBEsol": 0.87, "r²SCAN": 1.01, "RPBE": 0.92}, "agreement": "All find attraction. They span 0.14 eV, or 15% of their mean size.", "by_place": {"about": "PBEsol's binding at each unlike place that it relaxed, on the relaxations' mesh, plus the finer meshes' change of the best place's binding. So the other rows can be 0.1 eV off.", "columns": ["x from the core's middle (Å)", "y", "the clean site's volume (% over the crystal's)", "nearest atoms", "binding (eV)"], "rows": [[0.3, 1.8, 16.7, "14 W at 2.76–3.40 Å", 0.87], [-0.7, 1.8, 16.0, "14 W at 2.75–3.42 Å", 0.84], [-1.0, -0.6, -2.9, "12 W at 2.51–3.11 Å", 0.27], [-4.7, -14.0, -0.1, "14 W at 2.76–3.14 Å", -0.01, "between the dislocations"], [-0.2, -2.9, -5.0, "14 W at 2.64–3.11 Å", -0.03]]}, "structures_in_PBEsol": {"about": "Of the main states. Atoms are given in Å from the guest, with z along the line, and at the core y normal to {110}. The crystal's nearest neighbours are 2.73 Å apart. A Löwdin charge depends on its basis, and suits only a comparison of the two places.", "clean_core": {"atoms_unlike_the_crystal's_by_common_neighbour_analysis_in_7.73_ang_of_line": {"other": 12}}, "at_the_core": {"ang_from_the_core's_middle": 1.8, "side": "away from the extra half-plane (stretched)", "clean_site's_Voronoi_volume_percent_over_the_crystal's": 16.7, "nearest_atoms": "14 W at 2.76–3.40 Å", "ang_off_its_site": 0.13, "host_atoms_that_moved_over_0.3_bonds": 0, "Lowdin_charge_e": 1.16, "moment_added_to_the_cell_muB": 0.0, "atoms": ["Mg 0.00 0.00 0.00", "W 1.03 2.19 -1.33", "W 0.39 -2.39 1.31", "W -1.04 2.18 1.33", "W -0.44 -2.40 -1.30", "W 1.29 -0.04 2.66", "W -1.30 -0.05 -2.66", "W 1.99 2.16 1.29", "W -2.00 2.15 -1.28", "W 3.27 0.07 0.04", "W -3.28 0.07 -0.03", "W 2.05 -2.31 -1.21", "W -2.10 -2.32 1.22", "W 2.27 0.04 -2.52", "W -2.28 0.03 2.53", "W 2.90 -2.24 1.36", "W -2.94 -2.26 -1.35"]}, "in_the_perfect_crystal": {"nearest_atoms": "14 W at 2.77–3.13 Å", "ang_off_its_site": 0.0, "host_atoms_that_moved_over_0.3_bonds": 0, "Lowdin_charge_e": 1.2, "moment_added_to_the_cell_muB": 0.0, "atoms": ["Mg 0.00 0.00 0.00", "W 0.93 0.00 2.61", "W -0.93 0.00 -2.61", "W -0.92 2.26 1.31", "W 0.92 -2.26 -1.31", "W 2.77 0.00 0.00", "W -2.77 0.00 0.00", "W -0.92 -2.27 1.31", "W 0.92 2.27 -1.31", "W 1.80 2.21 1.28", "W 1.80 0.00 -2.55", "W -1.80 0.00 2.55", "W -1.80 -2.21 -1.28", "W 1.80 -2.21 1.28", "W -1.81 2.21 -1.28"]}}, "run_times": ["PBEsol relaxation of the host alone in the dipole's cell, with a search for lower electronic states, in our DFT code (609 atoms): 160 s on one H200.", "a search of a defect's sites and shapes, with the learned potential PET-MAD, 2 runs (216 to 609 atoms): 90 to 193 s each on 16 vCPUs (AMD EPYC).", "PBEsol relaxation of the defect in the dipole's cell, with a search for lower electronic states, in our DFT code, 4 runs (609 atoms): 133 to 139 s each on one H100.", "PBEsol relaxation of the defect in the dipole's cell, with a search for lower electronic states, in our DFT code (609 atoms): 150 s on one H200.", "PBEsol single point of the host alone in the dipole's cell, on a finer mesh, in our DFT code (609 atoms): 91 s on one H200.", "PBEsol single point of the defect in the dipole's cell, on a finer mesh, in our DFT code, 2 runs (609 atoms): 82 to 86 s each on one H100.", "r²SCAN single point of the defect in the dipole's cell, with a search for lower electronic states, in our DFT code (609 atoms): 194 s on one H100.", "r²SCAN single point of the host alone in the dipole's cell, with a search for lower electronic states, in our DFT code (609 atoms): 192 s on one H200.", "RPBE single point of the defect in the dipole's cell, with a search for lower electronic states, in our DFT code (609 atoms): 114 s on one H100.", "RPBE single point of the host alone in the dipole's cell, with a search for lower electronic states, in our DFT code (609 atoms): 109 s on one H200.", "PBEsol relaxation of the host alone in the perfect supercell, with a search for lower electronic states, in our DFT code (216 atoms): 879 s on 8 vCPUs (AMD EPYC).", "PBEsol relaxation of the defect in the perfect supercell, with a search for lower electronic states, in our DFT code (216 atoms): 1,099 s on 8 vCPUs (Intel Xeon).", "PBEsol single point of the host alone in the perfect supercell, on a finer mesh, in our DFT code (216 atoms): 26 s on one H200.", "PBEsol single point of the defect in the perfect supercell, on a finer mesh, in our DFT code (216 atoms): 29 s on one H200.", "r²SCAN single point of the defect in the perfect supercell, with a search for lower electronic states, in our DFT code (216 atoms): 2,088 s on 8 vCPUs (AMD EPYC).", "r²SCAN single point of the host alone in the perfect supercell, with a search for lower electronic states, in our DFT code (216 atoms): 1,447 s on 8 vCPUs (AMD EPYC).", "RPBE single point of the defect in the perfect supercell, with a search for lower electronic states, in our DFT code (216 atoms): 1,200 s on 8 vCPUs (Intel Xeon).", "RPBE single point of the host alone in the perfect supercell, with a search for lower electronic states, in our DFT code (216 atoms): 934 s on 8 vCPUs (AMD EPYC)."]}